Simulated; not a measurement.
{"property": "how strain changes a point defect's energies", "host": "θ-Al2O3", "formula": "Al2O3", "defect": "a vacancy of Al paired with a vacancy of O", "symbol": "v_Al–v_O", "method": "Plane-wave PAW DFT, in a supercell of 190 sites with one k-point away from Γ, Gaussian smearing of 0.01 eV and no symmetry, at 0 K and without vibrations, dispersion or spin–orbit coupling. Each charge starts from its own lowest site, structure and spin, which a search of many sites, rebonded shapes and random moves had found in r²SCAN and HSE06, without strain and with an older build. HSE06 relaxed the atoms to 0.005 eV/Å without strain, and to 0.01 at each strain of the series. DD-r²SCAN and r²SCAN each moved the atoms again, without strain. Each method has its own lattice and elastic constants, and its cutoff's middle is 510 eV in HSE06, 570 eV in DD-r²SCAN and 570 eV in r²SCAN. DD-r²SCAN is a dielectric-dependent global hybrid on r²SCAN, whose 33.2% of exact exchange is the inverse of r²SCAN's optical permittivity. Each relaxed cell was searched for lower electronic states, with an open shell's net spin held. A strained one starts from the unstrained structure and magnetic order, so another form may come lower under strain. Dipoles come from the stress less the perfect supercell's, averaged over the defect's own symmetry. Charged formation energies have Kumagai and Oba's correction, with r²SCAN's static permittivity and its slope in the strain. Their dipoles take the band edge's own slope, in place of the program's estimated offset.", "known_error": "Against measurements, and as a share of their mean size, HSE06 missed the volumes of 12 dopants in Si, Ge, GaAs and diamond by 20% on average, the pressure shifts of 16 levels in Si, Ge, GaAs and InP by 19%, and the traceless dipoles of 6 defects in Si and diamond by 26%, with every clear sign right. Most of those levels' shifts are largely the band's own. No other host was checked, and so no oxide or nitride.", "definitions": "Strain and stress are positive in tension. The conventional cell's a lies along x and its b in the plane of x and y, and tensors are listed as xx, yy, zz, yz, xz and xy. The elastic dipole is minus the formation energy's slope in the strain, with the atoms' chemical potentials fixed. The relaxation volume is that energy's slope in the pressure, where 1 Å³ is 6.24 meV/GPa. It's the crystal's change of volume at a fixed number of sites. An atom's listed neighbours are only its nearest, and may leave out bonds that are over about a tenth longer. So these volumes and the series leave out the new site that a vacancy's atom may take elsewhere, which its formation volume and enthalpy would include. A charged defect's values depend on where its electrons go, and have the Fermi level tied to the valence band's top unless they name the conduction band. Where a strain splits either edge, dipoles and slopes take its mean, while the series takes the highest valence state and the lowest conduction one. Under biaxial strain the crystal is a film on the named plane with a free face, and under uniaxial stress a bar along the named direction with free sides, both by linear elasticity. The values hold only for the printed form and its copies under the host's symmetry. Any form on an unlike site or along an unlike bond wasn't strained, though it can lie close in energy and have slopes of the other sign.", "notes": ["By the search it can also take the charge -3, -2 and +2, at which it wasn't strained.", "All the methods share a supercell and k-point that needn't have the host's symmetry. Where an unpaired electron has nearly equal orbitals to choose from, that can pick one or turn the dipole."], "host_crystal": {"space_group": "C2/m", "a_b_c_Å": {"HSE06": [11.802, 2.908, 5.615], "DD-r²SCAN": [11.706, 2.886, 5.578], "r²SCAN": [11.809, 2.91, 5.621]}, "β_in_HSE06_degrees": 104.1, "volume_per_atom_Å3": {"HSE06": 9.35, "DD-r²SCAN": 9.14, "r²SCAN": 9.37}, "bulk_modulus_GPa": {"HSE06": 203, "DD-r²SCAN": 219, "r²SCAN": 203}, "elastic_constants_in_HSE06_GPa": {"C11": 295, "C12": 123, "C13": 148, "C15": -30, "C22": 427, "C23": 72, "C25": 16, "C33": 443, "C35": 16, "C44": 81, "C46": 23, "C55": 112, "C66": 132}, "band_gap_eV": {"HSE06": 6.6, "DD-r²SCAN": 8.9, "r²SCAN": 5.57}, "gap_under_pressure_meV_per_GPa": {"HSE06": 45.4, "DD-r²SCAN": 45.2, "r²SCAN": 44.9}, "dipole_to_add_per_unit_charge_for_the_conduction_band_in_HSE06_eV": [8.7, 9.1, 10.5, 0.0, -1.7, 0.0]}, "states": [{"charge": 1, "net_spin_μB": 2, "structure_in_HSE06": {"point_group_within_0.04_Å": "1", "in_words": "One Al lies between the sites, with 6 O at 1.82 to 1.95 Å. A site of Al, which in the perfect crystal has 4 neighbours at a mean 1.76 Å, is empty, with 3 O at 1.73 to 1.88 Å from its middle. A site of O, which in the perfect crystal has 3 neighbours at a mean 1.83 Å, is empty, with 2 Al at 2.14 to 2.15 Å from its middle. A site of Al, which in the perfect crystal has 4 neighbours at a mean 1.76 Å, is empty, with 4 O at 1.75 to 1.89 Å from its middle. The largest moments, in μB, are 0.84 on O, 0.45 on O and 0.45 on O.", "nearest_atoms_Å": ["Al 0.27 -0.09 0.83", "O 0.59 -1.34 -0.46", "O -0.07 -1.36 2.09", "O 0.54 1.46 -0.27", "O -0.02 1.46 1.90", "O 1.37 0.01 4.22", "O -1.67 0.03 0.61", "O 2.19 0.03 1.04", "Al -0.43 1.68 -3.81", "Al -0.42 -1.61 -3.82"]}, "Bader_charges_and_volumes_in_HSE06": "Al +2.60 e and 3.1 Å³; the perfect host's Al +2.58 e and 3.3 Å³; the perfect host's O -1.72 e and 13.4 Å³", "elastic_dipole_eV": {"HSE06": [-0.5, -5.3, 2.9, 0.0, -1.0, 0.0], "DD-r²SCAN": [-0.3, -5.6, 2.1, 0.0, -0.7, 0.0], "r²SCAN": [-1.7, -6.5, 2.3, -0.1, -1.3, -0.1]}, "relaxation_volume_Å3": {"HSE06": -0.9, "DD-r²SCAN": -0.9, "r²SCAN": -1.7}, "relaxation_volume_with_the_Fermi_level_at_the_conduction_band_Å3": {"HSE06": 6.4, "DD-r²SCAN": 6.3, "r²SCAN": 5.5}, "slopes_of_the_formation_energy": {"meV_per_%_of_biaxial_strain": {"(0 0 1)": {"HSE06": 74, "DD-r²SCAN": 70, "r²SCAN": 96}}, "meV_per_%_of_strain_under_uniaxial_stress": {"[1 0 0]": {"HSE06": 4, "DD-r²SCAN": -2, "r²SCAN": 13}}}}, {"charge": 0, "net_spin_μB": 1, "structure_in_HSE06": {"point_group_within_0.04_Å": "1", "in_words": "One Al lies between the sites, with 6 O at 1.88 to 1.95 Å. A site of Al, which in the perfect crystal has 4 neighbours at a mean 1.76 Å, is empty, with 2 O at 1.72 to 1.73 Å and 1 O at 1.90 Å from its middle. A site of O, which in the perfect crystal has 3 neighbours at a mean 1.83 Å, is empty, with 2 Al at 2.14 to 2.15 Å from its middle. A site of Al, which in the perfect crystal has 4 neighbours at a mean 1.76 Å, is empty, with 4 O at 1.74 to 1.90 Å from its middle. The largest moments, in μB, are 0.83 on O.", "nearest_atoms_Å": ["Al 0.26 0.00 0.83", "O 0.59 1.37 -0.44", "O 0.59 -1.37 -0.43", "O -0.08 1.38 2.07", "O -0.07 -1.38 2.07", "O 1.40 -0.02 4.24", "O 2.21 0.00 1.04", "O -1.68 0.00 0.61", "Al -0.42 -1.64 -3.81", "Al -0.41 1.66 -3.80"]}, "Bader_charges_and_volumes_in_HSE06": "Al +2.60 e and 3.2 Å³", "elastic_dipole_eV": {"HSE06": [-4.4, -9.4, 2.6, 0.0, -3.9, 0.1], "DD-r²SCAN": [-4.7, -10.1, 2.0, 0.0, -3.7, 0.1], "r²SCAN": [-4.8, -9.7, 1.8, 0.0, -4.0, 0.1]}, "relaxation_volume_Å3": {"HSE06": -3.3, "DD-r²SCAN": -3.4, "r²SCAN": -3.7}, "slopes_of_the_formation_energy": {"meV_per_%_of_biaxial_strain": {"(0 0 1)": {"HSE06": 158, "DD-r²SCAN": 166, "r²SCAN": 162}}, "meV_per_%_of_strain_under_uniaxial_stress": {"[1 0 0]": {"HSE06": 42, "DD-r²SCAN": 41, "r²SCAN": 43}}}}, {"charge": -1, "net_spin_μB": 0, "structure_in_HSE06": {"point_group_within_0.1_Å": "m", "in_words": "One Al lies between the sites, with 6 O at 1.84 to 1.96 Å. One Al lies between the sites, with 4 O at 1.80 to 1.85 Å and 2 O at 2.07 to 2.09 Å. A site of Al, which in the perfect crystal has 4 neighbours at a mean 1.76 Å, is empty, with 3 O at 1.74 to 1.83 Å from its middle. A site of O, which in the perfect crystal has 3 neighbours at a mean 1.83 Å, is empty, with 2 Al at 2.14 to 2.16 Å from its middle. A site of Al, which in the perfect crystal has 4 neighbours at a mean 1.76 Å, is empty, with 3 O at 1.74 to 1.80 Å and 1 O at 1.98 Å from its middle. In all, the count of empty sites is 4, and that of guests and atoms off their own sites 2.", "nearest_atoms_Å": ["Al -0.13 -0.01 2.33", "Al 0.63 0.01 -0.62", "O 0.30 1.31 0.77", "O 0.30 -1.31 0.78", "O -1.77 0.01 1.58", "O 0.96 -1.38 -1.78", "O 0.96 1.42 -1.78", "O -0.32 1.43 3.47", "O -0.33 -1.44 3.48", "O 1.64 -0.02 2.84", "O -1.28 0.00 -0.85", "O 2.57 0.01 -0.35", "O -2.78 0.00 4.67", "Al -0.04 -1.64 -5.21", "Al -0.04 1.66 -5.20"]}, "Bader_charges_and_volumes_in_HSE06": "Al +2.59 e and 3.1 Å³; Al +2.58 e and 3.1 Å³", "elastic_dipole_eV": {"HSE06": [0.4, -15.6, 6.5, 0.0, -2.0, 0.0], "DD-r²SCAN": [-0.2, -17.0, 6.3, 0.0, -1.7, 0.0], "r²SCAN": [-0.1, -15.7, 6.0, 0.0, -1.6, 0.0]}, "relaxation_volume_Å3": {"HSE06": -2.3, "DD-r²SCAN": -2.7, "r²SCAN": -2.6}, "relaxation_volume_with_the_Fermi_level_at_the_conduction_band_Å3": {"HSE06": -9.6, "DD-r²SCAN": -10.0, "r²SCAN": -9.8}, "slopes_of_the_formation_energy": {"meV_per_%_of_biaxial_strain": {"(0 0 1)": {"HSE06": 189, "DD-r²SCAN": 207, "r²SCAN": 191}}, "meV_per_%_of_strain_under_uniaxial_stress": {"[1 0 0]": {"HSE06": -16, "DD-r²SCAN": -15, "r²SCAN": -15}}}}], "levels": [{"transition": "(+1/0)", "above_the_valence_band_eV": {"HSE06": 0.84, "DD-r²SCAN": 1.83, "r²SCAN": 0.14}, "growth_of_its_distance_from_the_valence_band_meV_per_GPa": {"HSE06": -15, "DD-r²SCAN": -16, "r²SCAN": -12}, "growth_of_its_distance_from_the_conduction_band_meV_per_GPa": {"HSE06": 61, "DD-r²SCAN": 61, "r²SCAN": 57}}, {"transition": "(0/-1)", "above_the_valence_band_eV": {"HSE06": 1.62, "DD-r²SCAN": 2.94, "r²SCAN": 0.89}, "growth_of_its_distance_from_the_valence_band_meV_per_GPa": {"HSE06": 6, "DD-r²SCAN": 5, "r²SCAN": 7}, "growth_of_its_distance_from_the_conduction_band_meV_per_GPa": {"HSE06": 39, "DD-r²SCAN": 41, "r²SCAN": 38}}], "agreement_of_the_methods": "Each of the defect's volumes and slopes has 3 methods. Of the 15 that aren't close to zero, they differ on the sign of 1 (the uniaxial slope for the charge +1 on [1 0 0]), and their range is a median 10% of the largest size. They agree on the order of the charges' volumes.", "series_in_HSE06": {"hydrostatic_pressure": {"volume_change_%": [-1.5, 0.0, 1.5], "pressure_GPa": [3.14, 0.0, -2.96], "band_gap_eV": [6.74, 6.601, 6.464], "charge_+1": {"change_in_formation_energy_meV": [-24, 0, 8], "the_same_at_the_conduction_band_meV": [116, 0, -129], "mean_distance_from_an_empty_site_of_Al_to_its_neighbours_less_any_that_has_left_its_site_Å": [1.791, 1.807, 1.823], "mean_distance_from_an_empty_site_of_O_to_its_neighbours_less_any_that_has_left_its_site_Å": [2.133, 2.147, 2.161]}, "charge_0": {"change_in_formation_energy_meV": [-72, 0, 54], "mean_distance_from_an_empty_site_of_Al_to_its_neighbours_less_any_that_has_left_its_site_Å": [1.78, 1.796, 1.812], "mean_distance_from_an_empty_site_of_O_to_its_neighbours_less_any_that_has_left_its_site_Å": [2.131, 2.145, 2.16]}, "charge_-1": {"change_in_formation_energy_meV": [-56, 0, 36], "mean_distance_from_an_empty_site_of_Al_to_its_neighbours_less_any_that_has_left_its_site_Å": [1.786, 1.801, 1.816], "mean_distance_from_an_empty_site_of_O_to_its_neighbours_less_any_that_has_left_its_site_Å": [2.137, 2.15, 2.164]}, "(+1/0)_above_the_valence_band_eV": [0.788, 0.836, 0.882], "(0/-1)_above_the_valence_band_eV": [1.635, 1.619, 1.6]}, "biaxial_strain_on_(0 0 1)": {"strain_%": [-2.0, -1.0, 0.0, 1.0, 2.0], "stress_GPa": [-8.42, -4.26, 0.0, 4.25, 8.42], "volume_change_per_unit_strain": 1.5, "band_gap_eV": [6.832, 6.719, 6.601, 6.475, 6.341], "rise_of_the_valence_top_beyond_its_mean_slope_meV": [-4, 0, 0, 0, -1], "charge_+1": {"change_in_formation_energy_meV": [-180, -82, 0, 64, 104], "the_same_at_the_conduction_band_meV": [52, 36, 0, -62, -155], "mean_distance_from_an_empty_site_of_Al_to_its_neighbours_less_any_that_has_left_its_site_Å": [1.788, 1.797, 1.807, 1.818, 1.83], "mean_distance_from_an_empty_site_of_O_to_its_neighbours_less_any_that_has_left_its_site_Å": [2.125, 2.136, 2.147, 2.157, 2.167]}, "charge_0": {"change_in_formation_energy_meV": [-336, -165, 0, 150, 279], "mean_distance_from_an_empty_site_of_Al_to_its_neighbours_less_any_that_has_left_its_site_Å": [1.778, 1.786, 1.796, 1.808, 1.82], "mean_distance_from_an_empty_site_of_O_to_its_neighbours_less_any_that_has_left_its_site_Å": [2.122, 2.134, 2.145, 2.156, 2.167]}, "charge_-1": {"change_in_formation_energy_meV": [-445, -209, 0, 172, 303], "mean_distance_from_an_empty_site_of_Al_to_its_neighbours_less_any_that_has_left_its_site_Å": [1.778, 1.789, 1.801, 1.815, 1.829], "mean_distance_from_an_empty_site_of_O_to_its_neighbours_less_any_that_has_left_its_site_Å": [2.128, 2.139, 2.15, 2.161, 2.172]}, "(+1/0)_above_the_valence_band_eV": [0.679, 0.753, 0.836, 0.922, 1.01], "(0/-1)_above_the_valence_band_eV": [1.51, 1.575, 1.619, 1.641, 1.643]}, "uniaxial_stress_along_[1 0 0]": {"strain_%": [-1.0, 0.0, 1.0], "stress_GPa": [-2.06, 0.0, 2.1], "volume_change_per_unit_strain": 0.44, "band_gap_eV": [6.627, 6.601, 6.574], "charge_+1": {"change_in_formation_energy_meV": [-2, 0, 4], "the_same_at_the_conduction_band_meV": [24, 0, -23], "mean_distance_from_an_empty_site_of_Al_to_its_neighbours_less_any_that_has_left_its_site_Å": [1.806, 1.807, 1.809], "mean_distance_from_an_empty_site_of_O_to_its_neighbours_less_any_that_has_left_its_site_Å": [2.153, 2.147, 2.141]}, "charge_0": {"change_in_formation_energy_meV": [-40, 0, 42], "mean_distance_from_an_empty_site_of_Al_to_its_neighbours_less_any_that_has_left_its_site_Å": [1.794, 1.796, 1.799], "mean_distance_from_an_empty_site_of_O_to_its_neighbours_less_any_that_has_left_its_site_Å": [2.151, 2.145, 2.139]}, "charge_-1": {"change_in_formation_energy_meV": [13, 0, -19], "mean_distance_from_an_empty_site_of_Al_to_its_neighbours_less_any_that_has_left_its_site_Å": [1.797, 1.801, 1.806], "mean_distance_from_an_empty_site_of_O_to_its_neighbours_less_any_that_has_left_its_site_Å": [2.156, 2.15, 2.144]}, "(+1/0)_above_the_valence_band_eV": [0.797, 0.836, 0.874], "(0/-1)_above_the_valence_band_eV": [1.672, 1.619, 1.558]}}, "run_times": ["HSE06 relaxation and search for lower states of the perfect supercell, in the DFT code (190 atoms): 25 s on one H200.", "HSE06 relaxation and search for lower states, in the DFT code, 3 runs (188 atoms): 30 to 44 s each on one H200.", "HSE06 relaxations and searches for lower states under strain of the perfect supercell, in the DFT code, 3 runs (190 atoms): 43 to 73 s each on one H200.", "HSE06 relaxations and searches for lower states under strain, in the DFT code, 3 runs (188 atoms): 144 to 191 s each on one H200.", "DD-r²SCAN relaxation and search for lower states of the perfect supercell, in the DFT code (190 atoms): 34 s on one H200.", "DD-r²SCAN relaxation and search for lower states, in the DFT code, 3 runs (188 atoms): 31 to 62 s each on one H200.", "r²SCAN relaxation and search for lower states of the perfect supercell, in the DFT code (190 atoms): 121 s on 8 vCPUs (AMD EPYC).", "r²SCAN relaxation and search for lower states, in the DFT code, 3 runs (188 atoms): 125 to 360 s each on 8 vCPUs (AMD EPYC)."]}